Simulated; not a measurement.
{"formula": "Th2Ni2Te", "space_group": "C2/m", "property": "plasma frequency and Fermi velocity", "method": {"name": "r²SCAN", "program": "The DFT code and BoltzTraP2 26.3.1", "known_error": "In our tests on 28 metals, its plasma frequencies missed the measured ones by 13% in the median and were mostly too high, most of all in the magnets Fe and FeSn, at 1.7 and 2.6 times the measured."}, "notes": ["BoltzTraP2 interpolated the bands from 9206 irreducible k-points. The sums over the Fermi surface are at 300 K, without spin–orbit coupling. The plasma frequency is Drude's, unscreened. All electrons are taken to have one mean free path λ, which isn't calculated. Correlations that make electrons heavier are left out."], "structure": {"cell": {"a": 7.508, "b": 4.055, "c": 8.285, "beta": 104.11}, "sites": [["Th", "4i", 0.3934, 0, 0.2855], ["Ni", "4i", 0.1584, 0, 0.5104], ["Te", "2a", 0, 0, 0]], "relaxed_in": "r²SCAN", "starting_structure": "a guess, made by putting other elements into another crystal's structure, and relaxing or resizing it with learned potentials"}, "values": {"plasma_frequency_eV": 1.36, "rms_fermi_velocity_1e5_m_per_s": 2.36, "resistivity_times_mean_free_path_1e-16_ohm_m2": 68.0, "lowest_plasma_frequency_eV": 1.21, "highest_plasma_frequency_eV": 1.55, "resistivity_times_mean_free_path_along_best_axis_1e-16_ohm_m2": 58.6, "resistivity_times_mean_free_path_along_worst_axis_1e-16_ohm_m2": 79.5}, "ground_state": {"method": "r²SCAN", "program": "dft", "energy_above_hull_meV_per_atom": 0, "magnetic_order": "none"}, "notes_on_the_results": {"notes": ["The plasma frequency is 1.55 eV along b, 1.30 along [10−1] and 1.21 at 7° from [101], with a root mean square of 1.36. On their own k-mesh, these sums have 0.31 states per eV and atom at the Fermi level.", "The resistivity times λ is 58.6 × 10⁻¹⁶ Ω m² along b, 68.9 along [10−1] and 79.5 at 6° from [101], with a harmonic mean of 68.0."]}, "run_times": {"this_property": ["r²SCAN single point with band energies (5 atoms, 384 k-points, bands at 164 k-points): 38 s on 4 vCPUs (Intel Xeon).", "r²SCAN single point with band energies, 13 runs (5 atoms, 384 k-points): from 12 s (bands at 481 k-points) to 29 s (bands at 1,841 k-points) on 16 vCPUs (Intel Xeon), summing to 4.2 min.", "BoltzTraP2, band interpolation and Boltzmann transport, 3 runs (5 atoms, 4 bands): from 4 s (164 irreducible k-points) to 11 s (1,214 irreducible k-points) on 4 vCPUs (Intel Xeon), summing to 20 s.", "BoltzTraP2, band interpolation and Boltzmann transport, 2 runs (5 atoms, 4 bands): 22 s (3,290 irreducible k-points) and 3.3 min (9,206 irreducible k-points) on 32 vCPUs (Intel Xeon).", "Together these used 3.1 vCPU-hours."]}}